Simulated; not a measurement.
{"what": "One Ar atom of 25 eV hits β-Si₃N₄(0001) with 6.0 NH₂ and 6.0 NH per nm², along the normal, as an ion from a plasma would", "aimed_at": "point 1 of an evenly scattered sequence", "series": "Other records change one of the energy, the projectile, the angle, the aim and the surface.", "method": "Born–Oppenheimer dynamics on r²SCAN forces from plane-wave PAW DFT in VASP, at a cutoff of 400 eV, with the PAW files Si_GW, N_GW_new, H_GW and Ar_GW, the Γ point, Gaussian smearing of 0.08 eV and no dipole correction. Our script moved the atoms by velocity Verlet, with a varying time step. The slab was relaxed in r²SCAN, to forces of 0.04 eV/Å, and starts at rest, with no thermal or zero-point motion. The Ar arrives as a neutral atom with 25 eV far from the surface, and stands for an ion that has been neutralised on its way in. The atoms at the slab's back are on weak springs, with friction and a mass of at least 16 daltons, so that they take up the shock as a deep solid would. Atoms over 4.9 Å to the side of the first contact have a weaker friction, which takes up what would have spread sideways, unless the projectile has touched them or they're off their sites. Spin-polarised states are tried as atoms come loose. They're also tried every 70 steps while a bond is broken. If a trial's state is lower, and the atom or group that gains the moment is loose, that gets the difference back as motion, having been pulled back by too high a state. Otherwise the difference is lost. Whatever comes clear of the slab is taken out of the cell, and its energy is corrected for the rest of its way by calculating it and the slab apart. The run ends 60 fs after the last atom had 1 eV or was on its way out, or at a limit of time or steps. It goes on for up to 510 fs after the hardest collision while a halogen, or a projectile heavier than He, is driven in and most of the energy is potential, since it may then rebound. If a bond has changed, an atom other than H is over 2 Å from its place, or the slab has gained or lost an atom, it's then relaxed with its back held, which is a sudden quench.", "surface": "The slab was cut from the bulk crystal, with five atomic planes. Its lowest layers are held at the bulk's places, and their cut bonds are capped with H. Its top was annealed with the learned potential PET-MAD-S 1.6, and r²SCAN+rVV10 then chose among several forms. The crystal's own narrow channels run straight through the slab, to its held back. The cell is Si₄₅N₆₉H₄₅, over 150 Å², and 9.3 Å thick. Here only 60 atoms count as its back, and the rest are free.", "known_errors": "This is one trajectory, and no yield or mean. The first collision changes smoothly with the aim and the energy, but what leaves and what damage stays can change wholly with a shift of a few tenths of an Å, as a real surface's vibrations would bring. The surface is undamaged, where one under a plasma is soon disordered. The electrons stay in their ground state, so an ion's neutralisation energy and any heating of the electrons are left out. Along the part of its path that lies no more than 1 Å outside the slab, Lindhard and Scharff's formula puts the projectile's loss to them at 1.9 eV (7% of its energy), which is only a rough guide for so slow an atom, and ignores the slab's gap, which should lessen it. The usual cells' sizes and frictions were tested with the learned potential NEP89 and a ZBL repulsion, on 780 impacts of Ar at 25 to 75 eV on 13 surfaces, against cells of about 800 to 1,500 atoms, which for the amorphous ones were wider but no deeper. The projectile's fate was the same in 97%, and the energy that it kept differed by a mean 0.4% of the impact's. Where either cell lost an atom off its top, both lost as many in about 70%. The counts of broken bonds differed by 28% of their mean. This sort of impact hasn't been checked against measurements.", "depths": "Depths count down from the host's top, which is the highest atom of its own elements in the slab at rest, outside any loose molecule, and are negative above that. Bonds are judged by distance.", "first_atoms_near_the_line_of_flight_in_r²SCAN": [{"atom": "H", "depth_Å": -0.13, "off_the_line_by_Å": 1.55, "bonded_to": "1 N", "its_shortest_bond_Å": 1.01, "Bader_charge_e": 0.51}, {"atom": "H", "depth_Å": 0.81, "off_the_line_by_Å": 0.4, "bonded_to": "1 N", "its_shortest_bond_Å": 1.02, "Bader_charge_e": 0.49}, {"atom": "N", "depth_Å": 1.49, "off_the_line_by_Å": 0.46, "bonded_to": "2 Si and 1 H", "its_shortest_bond_Å": 1.02, "Bader_charge_e": -2.03}, {"atom": "Si", "depth_Å": 2.87, "off_the_line_by_Å": 0.71, "bonded_to": "4 N", "its_shortest_bond_Å": 1.71, "Bader_charge_e": 3.09}], "outcome_in_r²SCAN": "The Ar is reflected, and keeps 4.64 eV (18.6% of its energy). Nothing else leaves within 256 fs. No bond is left broken or new.", "the_trajectory_in_r²SCAN": {"fs": 256, "steps": 245, "the_projectile's_greatest_depth_Å": 1.19, "its_closest_approaches_Å": {"H": 1.64, "N": 1.75, "Si": 2.42}, "what_came_clear": [{"what": "Ar", "through": "the top", "clear_after_fs": 196, "kinetic_energy_far_away_eV": 4.64, "degrees_from_the_normal": 15, "turned_by_degrees": 165, "cost_of_the_rest_of_its_way_when_taken_out_eV": 0.01}], "greatest_kinetic_energy_of_one_of_the_slab's_atoms_eV": {"Si": {"in_the_trajectory": 1.23, "from_a_head-on_collision_of_two_free_atoms": 24.24}, "N": {"in_the_trajectory": 7.56, "from_a_head-on_collision_of_two_free_atoms": 19.22}, "H": {"in_the_trajectory": 1.32, "from_a_head-on_collision_of_two_free_atoms": 2.4}}, "where_the_energy_is_at_the_end_eV": {"the_motion_of_all_that_left": 4.64, "the_motion_of_all_that_stayed": 4.69, "potential_energy": 5.06, "taken_up_by_friction": 10.93, "lost_by_the_total's_error": -0.31}, "some_steps": {"columns": ["fs", "the projectile's depth, Å", "its kinetic energy, eV", "its nearest atom, Å", "the slab's kinetic energy, eV", "the potential energy, eV"], "rows": [[1.2, -2.68, 25.03, "H 2.99", 0.0, -0.03], [7.1, -2.03, 24.91, "H 2.46", 0.0, 0.08], [13.0, -1.38, 24.25, "H 2.04", 0.02, 0.71], [19.0, -0.75, 21.7, "H 1.73", 0.27, 2.99], [26.0, -0.1, 13.52, "H 1.78", 2.64, 8.8], [28.7, 0.1, 9.77, "N 1.75", 4.51, 10.68], [37.1, 0.54, 3.66, "N 2.09", 11.47, 9.82], [54.4, 1.05, 1.8, "H 2.16", 9.55, 12.93], [91.4, 0.7, 3.7, "H 2.21", 5.55, 12.92], [119.8, -0.28, 4.03, "H 2.20", 8.33, 8.72], [160.8, -2.03, 4.6, "H 2.41", 6.72, 7.72], [186.6, -3.21, 4.65, "H 3.11", 6.4, 6.41], [228.0, null, null, null, 4.96, 5.78]]}}, "the_hardest_collision": {"about": "The step with the greatest force on the projectile, before anything had left. Its potential energy counts from the slab at rest and the projectile far away, and is a single point in each method on r²SCAN's structures.", "fs": 28.7, "depth_Å": 0.1, "nearest_atom": "N", "distance_Å": 1.75, "r²SCAN_force_eV_per_Å": 20.0, "the_projectile's_kinetic_energy_eV": 9.77, "potential_energy_eV": {"r²SCAN": 10.68, "r²SCAN+rVV10": 10.49, "PBEsol": 9.96, "RPBE": 11.21}, "the_methods'_spread": "1.25 eV, which is 5% of the impact's energy"}, "starting_structure": {"about": "36 atoms at and beneath the first contact, relaxed in r²SCAN. All places are in Cartesian Å, with x and y from the aim, and z from the host's top. The line of flight crosses x = y = 0 at z = 2.86.", "cell": [[-6.579, 11.395, 0.0], [-13.158, 0.0, 0.0], [0.0, 0.0, 23.3]], "r²SCAN_gap_on_these_k-points_eV": 3.92, "atoms": ["H 1.30 -2.09 0.86", "H -1.96 -1.82 0.86", "H -0.57 2.82 0.86", "H -0.81 1.32 0.13", "H 2.72 -1.56 0.13", "H -3.13 -0.85 0.13", "N -0.50 2.28 0.00", "N 1.74 -1.77 0.00", "N -2.45 -1.60 0.00", "H 0.33 -0.22 -0.81", "H 1.54 2.72 -0.81", "H 3.48 0.20 -0.80", "N -0.41 -2.90 -1.24", "Si -1.45 -1.53 -1.41", "Si 1.30 -2.67 -1.41", "Si -1.06 3.11 -1.41", "Si -1.06 -4.49 -1.41", "N -0.43 -0.17 -1.49", "N 3.82 -0.48 -1.49", "N 1.96 3.36 -1.49", "N -2.76 3.32 -1.49", "N -4.61 -0.44 -1.49", "N 1.79 0.90 -2.78", "Si 0.07 0.71 -2.87", "N -0.65 2.28 -2.87", "N 1.81 -1.89 -2.87", "N -2.38 -1.48 -2.87", "Si 2.82 -0.49 -2.87", "Si 2.48 2.49 -2.87", "Si -4.10 -1.31 -2.87", "N -0.41 -2.90 -4.29", "Si -1.44 -1.50 -4.32", "Si 1.32 -2.69 -4.33", "Si -1.09 3.11 -4.33", "N -0.42 -0.10 -4.33", "Si 0.07 0.69 -5.78"]}, "run_times": ["r²SCAN relaxation in VASP (159 atoms): 829 s on 32 vCPUs (Intel Xeon).", "single points of a free atom or molecule in VASP, in several spin states (r²SCAN) (1 atoms): 32 s on 16 vCPUs (AMD EPYC).", "a leg of a r²SCAN trajectory in VASP, 2 runs (160 atoms): 2,164 to 7,210 s each on 32 vCPUs (AMD EPYC).", "single points in VASP (r²SCAN, r²SCAN+rVV10, PBEsol, RPBE), 2 runs (159 to 160 atoms): 335 to 495 s each on 32 vCPUs (AMD EPYC, Intel Xeon).", "single points of a free atom or molecule in VASP, in several spin states (r²SCAN, r²SCAN+rVV10, PBEsol, RPBE) (1 atoms): 54 s on 16 vCPUs (AMD EPYC).", "r²SCAN single point in VASP, with Bader's charges by critic2 (159 atoms): 201 s on 32 vCPUs (AMD EPYC)."]}